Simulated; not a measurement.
{"material": "Pnnm RuSb₂(110) on Ia-3 Dy₂O₃(110)", "family": "junctions of semiconductors and insulators", "design": {"substrate": "Dy2O3", "film": "RuSb2", "fit": 1}, "method": "One abrupt interface between two stoichiometric slabs in vacuum, at 0 K, with the film strained to the substrate. Indices are on the axes of each space group's standard setting. Each crystal was relaxed beforehand in r²SCAN+rVV10 in VASP. The learned potential PET-MAD ranked its faces and endings, and with D3 chose the arrangement, and but for magnetic metals and some other magnets set the film's thinning and inner displacements and each slab's far face, which DFT holds as they are. r²SCAN+rVV10 in our DFT code (PAW, 480 eV, dipole correction) relaxed up to 6 Å on each side of the interface, and the same atoms of each slab alone, for up to three pairs of endings. The values are those of the pair with the highest work of separation less the cost of its two cuts, which is the potential's less what the bare slabs gain in DFT. Band edges are those of the unstrained bulk crystals in HSE06, plus any spin–orbit shift from r²SCAN in VASP, lined up by the atoms' potentials in each slab's middle, and followed to the interface along any field there.", "check_against_measurements": {"summary": "The valence offsets were compared with published measurements on 103 pairs, whatever face was measured, and the conduction offsets on 40, many of them derived from measured gaps. They were 0.91 and 0.93 eV off (root mean square). Half of the valence offsets were within 0.38 eV, but 19 missed by over 1 eV, and the worst by 3.9 eV. Sorted afterwards, those with a face that is said to be made neutral by a partly filled plane, or with a warning of a field, did no better than predicting no change, and those with a gap of over 6 eV were about 1.2 eV off. The work and the dipole are unchecked. About a fifth of the library was added after this comparison: most of its magnets, ordered alloys and semimetals, every crystal of over 24 atoms, and those with Pr, Nd or a noble gas.", "properties": {"valence offset": {"bar": "missed, with a mean error in a change of 0.92 eV, against a bar of 0.35 and 1.76 for predicting no change", "least_change_taken_as_resolved": "0.95 eV"}, "conduction offset": {"bar": "missed, with a mean error in a change of 0.70 eV, against a bar of 0.35 and 1.42 for predicting no change", "least_change_taken_as_resolved": "0.95 eV"}}}, "known_limit": "Where our DFT code holds a lanthanide's 4f shell in the core, it uses pslibrary's PAW files with an added f projector. That projector was set by agreement with VASP, so a repeat in VASP isn't wholly independent.", "warnings": ["The 4f electrons of Dy are held in the core, as for a trivalent atom, by pslibrary's PAW files with an added f projector that was set by agreement with VASP.", "Only those faces of Dy₂O₃ that have small cells were tried, so it may have one of lower energy.", "Nothing tests how far the two crystals would react in time, or whether this interface could be grown. Other faces, endings or oxygen contents can give very different values."], "caution": "Some of these results are doubtful; see the notes after them.", "substrate": {"formula": "Dy2O3", "space_group": "Ia-3", "lattice_lengths_A": [10.57, 10.57, 10.57], "face": "(110)", "cells_in_the_ending": 1, "outer_planes_before_relaxing": "DyO₃, Dy₃O₂ at 0.4 Å, O at 0.6 Å, Dy₃O₃ at 2.1 Å", "on_the_relaxed_bare_face": "each element's outermost atom lies at a depth of 0.0 Å for O and 0.2 Å for Dy", "hse06_gap_eV": 5.49, "r2scan_rvv10_gap_without_spin_orbit_coupling_eV": 4.43, "spin_orbit_coupling_included": true, "bare_ionisation_energy_eV": 6.06, "bare_electron_affinity_eV": 0.57}, "film": {"formula": "RuSb2", "space_group": "Pnnm", "lattice_lengths_A": [5.96, 6.696, 3.201], "face": "(110)", "cells_in_the_ending": 1, "outer_planes_before_relaxing": "Sb, Sb at 1.3 Å, Ru₂ at 2.0 Å, Sb at 2.8 Å", "on_the_relaxed_bare_face": "each element's outermost atom lies at a depth of 0.0 Å for Sb and 1.6 Å for Ru", "note": "The lattice lengths are the unstrained crystal's, and the bare levels the strained film's.", "hse06_gap_eV": 0.52, "r2scan_rvv10_gap_without_spin_orbit_coupling_eV": 0.17, "spin_orbit_coupling_included": true, "bare_ionisation_energy_eV": 4.88, "bare_electron_affinity_eV": 4.36}, "fit": "3 cells of RuSb₂(110) on 1 of Dy₂O₃(110), with [1-1-1] along [1-1-1], in 79.0 Å² and 190 atoms; the film is strained by −3.7% and −4.7% in the plane and +1.9% along its normal", "values": {"valence_offset_eV": 2.58, "conduction_offset_eV": -2.39, "work_of_separation_J_per_m2": 0.95, "shortest_distance_across_A": 2.08, "interface_dipole_eV": 1.39, "alignment": "straddling (type I), with the lower conduction edge in RuSb₂ and the higher valence edge in RuSb₂"}, "standard_errors": {}, "definitions": {"valence_offset_eV": "The film's valence edge less the substrate's.", "conduction_offset_eV": "The film's conduction edge less the substrate's.", "work_of_separation_J_per_m2": "The energy to part the interface into two relaxed slabs, with the film still strained.", "shortest_distance_across_A": "The shortest distance between an atom of the substrate and one of the film.", "interface_dipole_eV": "How far joining raises the film's levels against the substrate's, from where a common vacuum level puts them."}, "search": ["the learned potential PET-MAD, with D3's dispersion, relaxed 64 placings of 2 pairs of endings, and has a work of separation of 0.94 J/m² for this one", "Dy₂O₃ ends, before relaxing and in one cell of its face, in DyO₃, Dy₃O₂ at 0.4 Å, O at 0.6 Å, Dy₃O₃ at 2.1 Å", "RuSb₂ ends, before relaxing and in one cell of its face, in Sb, Sb at 1.3 Å, Ru₂ at 2.0 Å, Sb at 2.8 Å", "the potential has no spin, and was given Y in place of Dy"], "other_endings": ["in the same DFT with Dy₂O₃ ending in Dy₃O₃, DyO₃ at 0.4 Å, DyO₃ at 1.9 Å, Dy₃O₂ at 2.2 Å, which ranks 0.07 J/m² behind: valence offset +2.59 eV, conduction offset −2.38 eV, dipole +1.62 eV and work of separation 0.88 J/m², with a bare ionisation energy of 5.86 eV for Dy₂O₃ and Sb–O nearest across (its joined cell's furthest atom, of Sb, moved 1.44 Å; less sure, for next to no gap in the joined cell, states deep in a bare slab's gap, a rearranged joined cell and a rearranged bare slab)"], "bonding": "shortest distance across 2.08 Å (Sb–O, the film's atom first); contacts within 1.17 times their covalent radii and 0.7 Å of both atoms' shortest: Sb–O 2.5 per nm² at 2.08 Å, Sb–Dy 5.1 per nm² at 3.16–3.47 Å", "structure": {"cell_A": [[9.154, 0.0, 0.0], [-3.051, 8.63, 0.0], [0.0, 0.0, 56.0]], "symbols": "Dy O O O Dy Dy O O O Dy O Dy O O Dy Dy O O Dy O Dy O O O Dy Dy O O O Dy O Dy O O Dy Dy O O Dy O Dy O O O Dy Dy O O O Dy O Dy O O Dy Dy O O Dy O Dy O O O Dy Dy O O O Dy O Dy O O Dy Dy O O Dy O Dy O O O Dy Dy O O O Dy O Dy O O Dy Dy O O Dy O Sb Sb Ru Ru Sb Sb Sb Sb Ru Ru Sb Sb Sb Sb Ru Ru Sb Sb Sb Sb Ru Ru Sb Sb Sb Sb Ru Ru Sb Sb Sb Sb Ru Ru Sb Sb Sb Sb Ru Ru Sb Sb Sb Sb Ru Ru Sb Sb Sb Sb Ru Ru Sb Sb Sb Sb Ru Ru Sb Sb Sb Sb Ru Ru Sb Sb Sb Sb Ru Ru Sb Sb Sb Sb Ru Ru Sb Sb Sb Sb Ru Ru Sb Sb Sb Sb Ru Ru Sb Sb", "substrate_atoms": 100, "positions_from_the_learned_potential_A": [[1.73, 5.12, 7.62], [5.41, 7.99, 7.59], [5.15, 0.82, 7.58], [3.92, 5.13, 7.66], [4.37, 2.92, 7.82], [-1.75, 7.25, 7.84], [6.48, 3.27, 7.97], [2.04, 3.06, 7.91], [-0.43, 5.51, 7.78], [7.3, 1.18, 8.0], [-0.76, 8.54, 9.21], [4.39, 6.59, 9.2], [2.03, 6.39, 9.33], [-0.49, 2.27, 9.49], [-1.5, 4.28, 9.46], [1.5, 8.61, 9.52], [6.59, 6.32, 9.61], [4.01, 2.17, 9.85], [1.68, 2.01, 9.81], [6.78, 0.09, 9.86], [-1.33, 7.39, 11.22], [6.59, 3.24, 11.27], [4.06, 5.6, 11.25], [-0.47, 5.25, 11.35], [1.72, 5.67, 11.45], [7.81, 1.36, 11.43], [2.05, 3.47, 11.52], [0.83, 7.83, 11.59], [0.85, 0.79, 11.61], [4.39, 3.39, 11.67], [3.9, 8.62, 12.98], [7.43, 4.45, 13.06], [-2.32, 6.71, 13.07], [3.78, 1.84, 13.22], [4.58, 6.47, 13.3], [1.53, 2.16, 13.3], [-0.73, 2.48, 13.39], [2.32, 6.24, 13.54], [1.72, 8.49, 13.55], [5.25, 4.32, 13.62], [7.82, 0.94, 14.93], [2.2, 3.51, 15.01], [-0.85, 5.11, 15.02], [1.0, 0.86, 15.1], [-1.72, 7.27, 15.17], [4.38, 2.96, 15.17], [0.47, 7.7, 15.25], [5.11, 7.37, 15.33], [5.63, 1.09, 15.34], [1.33, 5.53, 15.41], [5.38, 4.23, 16.72], [1.33, 2.3, 16.8], [8.16, 2.11, 16.81], [2.58, 6.61, 16.95], [4.58, 0.0, 17.04], [-1.53, 4.32, 17.04], [3.53, 2.02, 17.13], [-2.05, 6.52, 17.27], [4.77, 6.33, 17.28], [0.73, 4.4, 17.36], [4.77, 3.1, 18.67], [0.47, 7.54, 18.75], [1.0, 1.26, 18.76], [5.63, 0.93, 18.83], [7.82, 1.36, 18.91], [1.72, 5.67, 18.91], [5.11, 7.77, 18.99], [6.95, 3.52, 19.06], [3.9, 5.12, 19.08], [-1.72, 7.69, 19.15], [0.85, 4.29, 20.46], [4.38, 0.13, 20.56], [3.8, 2.39, 20.58], [6.83, 6.15, 20.72], [1.53, 2.14, 20.79], [4.58, 6.47, 20.74], [2.33, 6.8, 20.85], [8.41, 1.92, 21.04], [-1.33, 4.18, 21.01], [-0.86, 8.62, 21.09], [1.73, 5.26, 22.4], [5.19, 7.85, 22.5], [5.2, 0.81, 22.61], [4.03, 5.15, 22.5], [4.4, 2.97, 22.68], [-1.74, 7.26, 22.72], [6.61, 3.38, 22.79], [2.1, 3.04, 22.84], [-0.46, 5.37, 22.84], [7.45, 1.26, 22.96], [2.32, 0.05, 24.08], [4.34, 6.63, 24.13], [2.09, 6.56, 24.1], [-0.41, 2.36, 24.36], [-1.47, 4.33, 24.47], [1.42, 8.54, 24.54], [6.43, 6.06, 24.32], [4.04, 2.3, 24.9], [1.68, 1.99, 24.69], [6.76, 0.11, 24.9], [4.76, 2.77, 48.42], [-2.1, 8.44, 47.57], [2.29, 1.9, 46.71], [6.76, 1.86, 46.78], [4.53, 1.07, 45.77], [6.82, 3.5, 44.69], [1.3, 1.55, 44.29], [4.62, 1.1, 43.01], [5.91, 3.17, 42.17], [2.35, 0.3, 42.17], [8.21, 2.37, 41.33], [2.33, 1.91, 40.07], [4.94, 2.83, 39.73], [8.21, 2.37, 38.47], [1.36, 1.57, 37.63], [5.94, 1.57, 37.64], [3.67, 0.77, 36.79], [5.93, 3.18, 35.54], [-0.62, 4.1, 35.19], [3.67, 0.77, 33.94], [4.96, 2.84, 33.1], [-1.65, 8.6, 33.1], [7.27, 2.04, 32.26], [1.42, 1.6, 30.96], [4.04, 2.5, 30.56], [7.32, 2.13, 29.46], [-0.45, 4.17, 28.65], [5.1, 1.26, 28.42], [2.74, 0.41, 27.68], [5.29, 2.99, 26.41], [2.73, 8.53, 48.42], [-1.08, 5.56, 47.57], [0.25, 7.65, 46.71], [4.73, 7.62, 46.78], [2.5, 6.83, 45.77], [7.83, 0.62, 44.69], [-0.73, 7.3, 44.29], [2.58, 6.85, 43.01], [6.92, 0.3, 42.17], [0.31, 6.05, 42.17], [6.18, 8.12, 41.33], [0.3, 7.66, 40.07], [2.9, 8.59, 39.73], [6.18, 8.13, 38.47], [-0.67, 7.32, 37.63], [3.91, 7.32, 37.64], [1.64, 6.52, 36.79], [6.95, 0.31, 35.54], [0.4, 1.23, 35.19], [1.64, 6.52, 33.94], [2.93, 8.59, 33.1], [-0.63, 5.72, 33.1], [5.23, 7.79, 32.26], [-0.61, 7.34, 30.98], [2.01, 8.27, 30.57], [5.34, 7.85, 29.55], [0.42, 1.27, 28.55], [3.12, 7.07, 28.5], [0.77, 6.23, 27.56], [7.19, 0.43, 26.88], [3.74, 5.65, 48.42], [-0.06, 2.69, 47.57], [1.27, 4.78, 46.71], [5.74, 4.74, 46.78], [3.51, 3.95, 45.77], [5.8, 6.38, 44.69], [0.28, 4.43, 44.29], [3.6, 3.98, 43.01], [4.89, 6.05, 42.17], [1.33, 3.18, 42.17], [7.2, 5.25, 41.33], [1.31, 4.79, 40.07], [3.92, 5.71, 39.73], [7.2, 5.25, 38.47], [0.35, 4.45, 37.63], [4.92, 4.45, 37.64], [2.66, 3.64, 36.79], [4.91, 6.06, 35.54], [-1.64, 6.98, 35.19], [2.66, 3.64, 33.94], [3.94, 5.72, 33.1], [0.38, 2.84, 33.1], [6.25, 4.91, 32.26], [0.46, 4.49, 31.01], [3.06, 5.41, 30.57], [6.36, 4.85, 29.5], [-1.63, 6.94, 28.58], [4.1, 4.13, 28.5], [1.78, 3.38, 27.55], [5.2, 6.12, 27.04]], "relaxed_positions_A": [[1.73, 5.12, 7.62], [5.41, 7.99, 7.59], [5.15, 0.82, 7.58], [3.92, 5.13, 7.66], [4.37, 2.92, 7.82], [-1.75, 7.25, 7.84], [6.48, 3.27, 7.97], [2.04, 3.06, 7.91], [-0.43, 5.51, 7.78], [7.3, 1.18, 8.0], [-0.76, 8.54, 9.21], [4.39, 6.59, 9.2], [2.03, 6.39, 9.33], [-0.49, 2.27, 9.49], [-1.5, 4.28, 9.46], [1.5, 8.61, 9.52], [6.59, 6.32, 9.61], [4.01, 2.17, 9.85], [1.68, 2.01, 9.81], [6.78, 0.09, 9.86], [-1.33, 7.39, 11.22], [6.59, 3.24, 11.27], [4.06, 5.6, 11.25], [-0.47, 5.25, 11.35], [1.72, 5.67, 11.45], [7.81, 1.36, 11.43], [2.05, 3.47, 11.52], [0.83, 7.83, 11.59], [0.85, 0.79, 11.61], [4.39, 3.39, 11.67], [3.9, 8.62, 12.98], [7.43, 4.45, 13.06], [-2.32, 6.71, 13.07], [3.78, 1.84, 13.22], [4.58, 6.47, 13.3], [1.53, 2.16, 13.3], [-0.73, 2.48, 13.39], [2.32, 6.24, 13.54], [1.72, 8.49, 13.55], [5.25, 4.32, 13.62], [7.82, 0.94, 14.93], [2.2, 3.51, 15.01], [-0.85, 5.11, 15.02], [1.0, 0.86, 15.1], [-1.72, 7.27, 15.17], [4.38, 2.96, 15.17], [0.47, 7.7, 15.25], [5.11, 7.37, 15.33], [5.63, 1.09, 15.34], [1.33, 5.53, 15.41], [5.38, 4.23, 16.72], [1.33, 2.3, 16.8], [8.16, 2.11, 16.81], [2.58, 6.61, 16.95], [4.58, 0.0, 17.04], [-1.53, 4.32, 17.04], [3.53, 2.02, 17.13], [-2.05, 6.52, 17.27], [4.77, 6.33, 17.28], [0.73, 4.4, 17.36], [4.77, 3.1, 18.67], [0.47, 7.54, 18.75], [1.0, 1.26, 18.76], [5.63, 0.93, 18.83], [7.82, 1.36, 18.91], [1.72, 5.67, 18.91], [5.11, 7.77, 18.99], [6.95, 3.52, 19.06], [3.9, 5.12, 19.08], [-1.72, 7.69, 19.15], [0.85, 4.29, 20.45], [4.37, 0.13, 20.56], [3.79, 2.39, 20.57], [6.82, 6.15, 20.7], [1.52, 2.13, 20.8], [4.57, 6.47, 20.75], [2.32, 6.8, 20.84], [8.41, 1.91, 21.03], [-1.32, 4.17, 21.0], [-0.86, 8.62, 21.05], [1.73, 5.26, 22.39], [5.17, 7.84, 22.5], [5.18, 0.81, 22.6], [4.03, 5.15, 22.5], [4.38, 2.97, 22.67], [-1.76, 7.24, 22.69], [6.6, 3.38, 22.75], [2.1, 3.05, 22.83], [-0.47, 5.37, 22.81], [7.42, 1.24, 22.95], [2.33, 0.07, 23.96], [4.33, 6.63, 24.14], [2.07, 6.56, 24.1], [-0.42, 2.34, 24.31], [-1.48, 4.31, 24.41], [1.4, 8.55, 24.52], [6.42, 6.05, 24.3], [4.03, 2.33, 24.86], [1.67, 1.96, 24.67], [6.73, 0.1, 24.9], [4.83, 2.82, 48.46], [-2.03, 8.49, 47.6], [2.36, 1.95, 46.75], [6.83, 1.91, 46.81], [4.6, 1.12, 45.8], [6.89, 3.55, 44.72], [1.37, 1.59, 44.33], [4.69, 1.15, 43.04], [5.98, 3.22, 42.2], [2.42, 0.34, 42.2], [8.28, 2.42, 41.36], [2.4, 1.96, 40.11], [5.01, 2.88, 39.76], [8.28, 2.42, 38.5], [1.44, 1.62, 37.66], [6.01, 1.62, 37.67], [3.74, 0.81, 36.83], [6.0, 3.23, 35.57], [-0.55, 4.15, 35.23], [3.74, 0.81, 33.97], [5.03, 2.89, 33.13], [-1.58, 8.64, 33.13], [7.34, 2.08, 32.29], [1.53, 1.65, 31.03], [4.14, 2.57, 30.59], [7.42, 2.16, 29.47], [-0.35, 4.22, 28.72], [5.17, 1.33, 28.44], [2.81, 0.5, 27.52], [5.27, 3.01, 26.39], [2.8, 8.57, 48.46], [-1.01, 5.61, 47.6], [0.33, 7.7, 46.75], [4.8, 7.66, 46.81], [2.57, 6.87, 45.8], [7.9, 0.67, 44.72], [-0.66, 7.35, 44.33], [2.65, 6.9, 43.04], [6.99, 0.34, 42.2], [0.38, 6.1, 42.2], [6.25, 8.17, 41.36], [0.37, 7.71, 40.11], [2.98, 8.63, 39.76], [6.25, 8.17, 38.5], [-0.6, 7.37, 37.66], [3.98, 7.37, 37.67], [1.71, 6.56, 36.83], [7.02, 0.35, 35.57], [0.47, 1.27, 35.23], [1.71, 6.57, 33.97], [3.0, 8.64, 33.13], [-0.56, 5.76, 33.13], [5.31, 7.84, 32.29], [-0.54, 7.39, 31.01], [2.09, 8.33, 30.6], [5.41, 7.91, 29.56], [0.57, 1.32, 28.68], [3.17, 7.11, 28.52], [0.84, 6.31, 27.73], [7.2, 0.49, 26.89], [3.81, 5.7, 48.46], [0.01, 2.73, 47.6], [1.34, 4.82, 46.75], [5.82, 4.78, 46.81], [3.59, 4.0, 45.8], [5.87, 6.42, 44.72], [0.35, 4.47, 44.33], [3.67, 4.02, 43.04], [4.96, 6.1, 42.2], [1.4, 3.22, 42.2], [7.27, 5.29, 41.36], [1.39, 4.83, 40.11], [3.99, 5.76, 39.76], [7.27, 5.3, 38.5], [0.42, 4.49, 37.66], [5.0, 4.49, 37.67], [2.73, 3.69, 36.83], [4.98, 6.1, 35.57], [-1.57, 7.03, 35.23], [2.73, 3.69, 33.97], [4.02, 5.76, 33.13], [0.46, 2.89, 33.13], [6.32, 4.96, 32.29], [0.54, 4.53, 31.06], [3.14, 5.46, 30.61], [6.44, 4.9, 29.51], [-1.54, 7.0, 28.62], [4.16, 4.18, 28.49], [1.82, 3.43, 27.52], [5.29, 6.2, 27.12]], "largest_force_eV_per_A": 0.062}, "notes_on_the_results": {"warnings": ["Alone, the slab of RuSb₂ has states deep in its gap, as a face that isn't fully reconstructed does. Its bare levels, the dipole and the work may therefore be far from a real surface's, and so may the line-up where the crystals hardly bond.", "The joined cell has next to no gap in r²SCAN, so the offsets depend on how the states there are filled.", "The joined cell has rearranged, moving an atom of Sb in RuSb₂ by 1.5 Å, and another search could end elsewhere.", "Alone, the slab of RuSb₂ has rearranged, moving an atom of Sb by 1.3 Å, much as in the joined cell. Its bare levels are that slab's, and the work is measured against it."]}, "run_times": ["structure search with the learned potential PET-MAD and D3 (190 atoms): 409 s on 16 vCPUs (AMD EPYC).", "r²SCAN+rVV10 potentials and edges of a bulk crystal in our DFT code, 2 runs (6 to 40 atoms): 5 to 9 s each on 16 vCPUs (AMD EPYC).", "HSE06 band edges of a bulk crystal in our DFT code (40 atoms): 116 s on 60 vCPUs (AMD EPYC).", "HSE06 band edges of a bulk crystal in our DFT code (6 atoms): 38 s on 16 vCPUs (Intel Xeon).", "r²SCAN+rVV10 relaxation of a slab in our DFT code, 5 runs (90 to 190 atoms): 68 to 1,982 s each on 16 vCPUs (AMD EPYC, Intel Xeon).", "r²SCAN+rVV10 single point of a slab in our DFT code, 2 runs (190 atoms): 627 to 1,006 s each on 60 vCPUs (Intel Xeon).", "r²SCAN+rVV10 single point of a slab in our DFT code, 3 runs (90 to 100 atoms): 78 to 269 s each on 16 vCPUs (AMD EPYC, Intel Xeon)."]}